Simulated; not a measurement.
{"subject": "Diffusion of P along the coincidence interface of Rh(111) with Al-terminated α-Al2O3(0001)", "series": ["Solutes and the host's own atoms diffusing along the coincidence interface of Rh(111) with Al-terminated α-Al2O3(0001), in which the moving element changes", "Diffusion of P along interfaces of Rh (fcc), in which the liner or cap changes"], "method": "Plane-wave PAW r²SCAN, at a cutoff of 540 eV, with no spin–orbit coupling, zero-point energy, tunnelling or entropy. The periodic cell has 164 sites and one defect, 9.3 Å from its images. Its size is fixed, as are the atoms at its second interface, 15.2 Å away through the Rh and 9.7 Å on the other side. The perfect crystal's cell has 108 sites, and meshes that are about as dense. A learned potential proposed the defect's forms and the hops between them, some of several atoms at once, from 4.5 Å into the Rh, where heights are negative, to 1.0 Å beyond the interface. The guest wasn't tried on the sites of the Al2O3 or inside that, where it may lie lower. An optimiser of ours then relaxed on r²SCAN's forces the forms that might be lowest, and the forms and saddles of the lowest routes, aiming at 0.03 eV/Å, on 6 k-points and with a Gaussian smearing of 0.25 eV. Those runs had no spin. It passed by those of the host's hops that the potential, corrected by the case's DFT results, put about 0.3 eV or more under their route's top. Hops in which atoms pass from site to site in a ring round the cell were left out. Each relaxed hop was traced from end to end, in steps that move no atom by more than about 1 Å, so a short one may have no points but its ends and its top. No frequencies were calculated. Each energy is a single point on 33 k-points, with a search for lower electronic states, extrapolated from a smearing of 0.15 eV. There the program solves a few k-points and interpolates to the rest, and the search's trials take a coarser mesh. The other methods are such single points on r²SCAN's deciding structures, on 33 k-points, scaled to their own volume of Rh: PBEsol (510 eV, lengths × 0.9943) and RPBE (510 eV, lengths × 1.0142). Lengths, charges and moments are r²SCAN's. A route is a chain of hops that carries P on without end, at least partly along the named direction, and its migration barrier is its highest point over that defect's lowest form. A guest and its vacancy or extra atom travel together, within about half the cell's width, so routes on which they part are left out. Each activation energy counts from the lowest state in its own cell, so where the interface binds the mover it can have a higher one than the crystal and still carry more. An activation energy adds the cost of forming that defect from the lowest state of P in the same cell, with the host's atoms taken from or given to the perfect crystal.", "known_errors": "In random cases without a gap, a second search, twice as hard and on another potential, changed the easiest direction's value by 0.03 eV on average (2% of the mean value), and by over 0.1 eV in 4 of 32, and the other direction's by 0.02 eV on average (1% of the mean value), and by over 0.1 eV in 3 of 32. In tests, mostly of metals' grain boundaries, a new search in a cell of about twice the area changed the easiest direction's value by 0.15 eV on average (8% of the mean value), and by over 0.1 eV in 7 of 12, and the other direction's by 0.13 eV on average (6% of the mean value), and by over 0.1 eV in 3 of 11. One ordered boundary or interface at 0 K isn't a real one, which is more disordered and has many routes.", "lab_check": "This sort missed its lab check, of activation energies along wires' interfaces. Differences between liners or caps were off by 0.39 eV, or 128% of their measured size. Real liners and caps are often amorphous, and ours are crystals.", "clean_interface": {"method": "r²SCAN", "surface_cells_of_wire_and_partner": [3, 1], "angle_between_their_shortest_lattice_vectors_deg": 30.0, "wire_strain_percent": 0, "partner_principal_strains_percent": [-2.2, -2.2], "wire_thickness_A": 15.2, "partner_thickness_A": 9.7, "wire_atoms_in_a_full_layer": 12, "wire_atoms_added_at_the_interface": 0, "wires_outer_layers": [{"atoms": 12, "spacing_from_the_partners_first_layer_A": 1.94}], "pairs_across_the_interface": {"Rh-Al": {"shortest_A": 2.54, "within_3.16_A": {"pairs_per_nm2": 16.0, "mean_A": 2.54}}, "Rh-O": {"shortest_A": 2.33, "within_2.5_A": {"pairs_per_nm2": 16.0, "mean_A": 2.33}}}, "work_of_separation_J_m2": 1.43, "work_of_parting_one_layer_within_the_wire_J_m2": 4.7, "found_by": "learned potentials' searches over translations and the number of the wire's atoms, with the lowest forms relaxed in r²SCAN. The orientation and termination were chosen, and the interface was kept sharp.", "works_between_the_materials": "They're of this form in a slab with the oxide's far face bare, since a second interface raises them."}, "in_the_perfect_crystal": [{"defect": "P on a site", "searched": {"PET-MAD": {"starts": 5, "forms": 1}, "r²SCAN": {"forms": 1}}, "forms": [{"form": "A", "P": {"neighbours_A": {"Rh": [2.61, 2.62, 2.63, 2.64, 2.65, 2.67, 2.67, 2.68, 2.68, 2.7, 2.71, 2.71]}, "next_atom_beyond_those_A": 3.76, "Voronoi_volume_A3": 13.4, "from_the_nearest_Rh_site_A": 0.06, "Bader_charge_e": -0.1}, "over_the_lowest_form_eV": {"r²SCAN": 0.0}}], "lowest_form_over_the_lowest_state_of_P_here_eV": {"r²SCAN": 0.0, "PBEsol": 0.0, "RPBE": 0.0}}, {"defect": "P in place of Rh, with one Rh vacancy", "searched": {"PET-MAD": {"starts": 20, "forms": 6, "paths": 21}, "r²SCAN": {"forms": 1, "paths": 2, "further_tops_looked_at": 1}}, "forms": [{"form": "A", "P": {"neighbours_A": {"Rh": [2.26, 2.26, 2.26, 2.27]}, "next_atom_beyond_those_A": 3.0, "Voronoi_volume_A3": 16.0, "from_the_nearest_Rh_site_A": 1.34, "Bader_charge_e": 0.22}, "emptiest_Rh_site_before_it_was_emptied": {"neighbours_A": {"Rh": [2.69, 2.69, 2.69, 2.69, 2.69, 2.69, 2.69, 2.69, 2.69, 2.69, 2.69, 2.69]}, "next_atom_beyond_those_A": 3.8, "Voronoi_volume_A3": 13.7}, "nearest_atom_to_that_site_now_A": 1.35, "P_to_that_A": 1.35, "over_the_lowest_form_eV": {"r²SCAN": 0.0}}], "lowest_form_over_the_lowest_state_of_P_here_eV": {"r²SCAN": 1.33, "PBEsol": 1.72, "RPBE": 1.25}, "main_hops": [{"hop": 1, "between_forms": ["A", "A"], "atoms_that_move_A": [["Rh", 2.58], ["Rh", 2.58], ["P", 1.9]], "P_at_the_top": {"neighbours_A": {"Rh": [2.22, 2.33, 2.33, 2.41, 2.41, 2.62, 2.67, 2.67]}, "next_atom_beyond_those_A": 2.91, "Voronoi_volume_A3": 12.1, "Bader_charge_e": 0.1}, "top_over_its_two_ends_eV": {"r²SCAN": [0.75, 0.75]}, "top_over_the_lowest_form_eV": {"r²SCAN": 0.75}}], "lowest_route_in_any_direction": {"hops_in_a_repeat": 2, "repeat_A": 3.8, "highest_hop": 1, "migration_barrier_eV": {"r²SCAN": 0.75, "PBEsol": 0.8, "RPBE": 0.66}}}, {"defect": "P as an interstitial, or on a site beside an interstitial Rh atom", "searched": {"PET-MAD": {"starts": 41, "forms": 2, "paths": 21}, "r²SCAN": {"forms": 2, "paths": 3}}, "forms": [{"form": "A", "P": {"neighbours_A": {"Rh": [2.15, 2.15, 2.15, 2.15, 2.15, 2.15]}, "next_atom_beyond_those_A": 3.33, "Voronoi_volume_A3": 9.9, "from_the_nearest_Rh_site_A": 1.9, "Bader_charge_e": 0.57}, "over_the_lowest_form_eV": {"r²SCAN": 0.0}}, {"form": "B", "P": {"neighbours_A": {"Rh": [2.06, 2.06, 2.06, 2.06]}, "next_atom_beyond_those_A": 3.16, "Voronoi_volume_A3": 11.9, "from_the_nearest_Rh_site_A": 1.64, "Bader_charge_e": 0.93}, "over_the_lowest_form_eV": {"r²SCAN": 2.03}}], "lowest_form_over_the_lowest_state_of_P_here_eV": {"r²SCAN": 1.03, "PBEsol": 1.43, "RPBE": 0.8}, "main_hops": [{"hop": 1, "between_forms": ["A", "B"], "atoms_that_move_A": [["P", 1.64]], "P_at_the_top": {"neighbours_A": {"Rh": [2.03, 2.03, 2.03, 2.19]}, "next_atom_beyond_those_A": 2.81, "Voronoi_volume_A3": 11.4, "Bader_charge_e": 0.89}, "top_over_its_two_ends_eV": {"r²SCAN": [2.13, 0.11]}, "top_over_the_lowest_form_eV": {"r²SCAN": 2.13}}], "lowest_route_in_any_direction": {"hops_in_a_repeat": 2, "repeat_A": 2.69, "highest_hop": 1, "migration_barrier_eV": {"r²SCAN": 2.13, "PBEsol": 2.21, "RPBE": 1.97}}}], "at_the_interface": [{"defect": "P on a site", "searched": {"PET-MAD": {"starts": 20, "forms": 4}, "r²SCAN": {"forms": 1}}, "forms": [{"form": "A", "P": {"height_A": -1.38, "neighbours_A": {"Rh": [2.33, 2.34, 2.46, 2.49, 2.49, 2.56, 2.57, 3.01, 3.01], "O": [2.87], "Al": [2.88]}, "next_atom_beyond_those_A": 3.39, "Voronoi_volume_A3": 13.0, "from_the_nearest_Rh_site_A": 0.43, "Bader_charge_e": -0.05, "moment_muB": -0.0}, "over_the_lowest_form_eV": {"r²SCAN": 0.0}}], "lowest_form_over_the_lowest_state_of_P_here_eV": {"r²SCAN": 0.0, "PBEsol": 0.0, "RPBE": 0.0}}, {"defect": "P in place of Rh, with one Rh vacancy", "searched": {"PET-MAD": {"starts": 82, "forms": 55, "paths": 136}, "r²SCAN": {"forms": 7, "paths": 7}}, "forms": [{"form": "A", "P": {"height_A": -1.36, "neighbours_A": {"Rh": [2.35, 2.35, 2.42, 2.44, 2.55, 2.57, 2.86, 2.96], "Al": [2.83], "O": [2.87]}, "next_atom_beyond_those_A": 3.42, "Voronoi_volume_A3": 14.0, "from_the_nearest_Rh_site_A": 0.4, "Bader_charge_e": -0.07, "moment_muB": -0.0}, "emptiest_Rh_site_before_it_was_emptied": {"height_A": -0.97, "neighbours_A": {"O": [2.33], "Al": [2.54], "Rh": [2.61, 2.61, 2.62, 2.62, 2.66, 2.67, 2.71, 2.84, 2.84]}, "next_atom_beyond_those_A": 3.47, "Voronoi_volume_A3": 13.5}, "nearest_atom_to_that_site_now_A": 2.37, "P_to_that_A": 2.63, "over_the_lowest_form_eV": {"r²SCAN": 0.0}}, {"form": "B", "P": {"height_A": -1.37, "neighbours_A": {"Rh": [2.3, 2.35, 2.39, 2.41, 2.49, 2.62], "O": [2.87]}, "next_atom_beyond_those_A": 2.92, "Voronoi_volume_A3": 14.2, "from_the_nearest_Rh_site_A": 0.46, "Bader_charge_e": 0.0, "moment_muB": -0.0}, "emptiest_Rh_site_before_it_was_emptied": {"height_A": -0.97, "neighbours_A": {"O": [2.33], "Al": [2.54], "Rh": [2.61, 2.61, 2.62, 2.62, 2.66, 2.67, 2.71, 2.84, 2.84]}, "next_atom_beyond_those_A": 3.47, "Voronoi_volume_A3": 13.5}, "nearest_atom_to_that_site_now_A": 2.39, "P_to_that_A": 2.46, "over_the_lowest_form_eV": {"r²SCAN": 0.02}}, {"form": "C", "P": {"height_A": -1.36, "neighbours_A": {"Rh": [2.31, 2.34, 2.38, 2.41, 2.5, 2.62], "O": [2.86]}, "next_atom_beyond_those_A": 2.93, "Voronoi_volume_A3": 14.2, "from_the_nearest_Rh_site_A": 0.46, "Bader_charge_e": 0.01, "moment_muB": -0.0}, "emptiest_Rh_site_before_it_was_emptied": {"height_A": -0.97, "neighbours_A": {"O": [2.33], "Al": [2.54], "Rh": [2.61, 2.61, 2.62, 2.62, 2.66, 2.67, 2.71, 2.84, 2.84]}, "next_atom_beyond_those_A": 3.47, "Voronoi_volume_A3": 13.5}, "nearest_atom_to_that_site_now_A": 2.39, "P_to_that_A": 2.45, "over_the_lowest_form_eV": {"r²SCAN": 0.04}}, {"form": "D", "P": {"height_A": -1.36, "neighbours_A": {"Rh": [2.35, 2.37, 2.39, 2.4, 2.57, 2.61, 2.65, 2.78], "Al": [2.73], "O": [2.85]}, "next_atom_beyond_those_A": 3.53, "Voronoi_volume_A3": 13.0, "from_the_nearest_Rh_site_A": 0.39, "Bader_charge_e": -0.13, "moment_muB": -0.0}, "emptiest_Rh_site_before_it_was_emptied": {"height_A": -0.97, "neighbours_A": {"O": [2.33], "Al": [2.54], "Rh": [2.61, 2.61, 2.62, 2.62, 2.66, 2.67, 2.71, 2.84, 2.84]}, "next_atom_beyond_those_A": 3.47, "Voronoi_volume_A3": 13.5}, "nearest_atom_to_that_site_now_A": 2.33, "P_to_that_A": 2.86, "over_the_lowest_form_eV": {"r²SCAN": 0.09}}, {"form": "E", "P": {"height_A": -1.36, "neighbours_A": {"Rh": [2.35, 2.37, 2.4, 2.41, 2.57, 2.62, 2.65, 2.77], "Al": [2.73], "O": [2.85]}, "next_atom_beyond_those_A": 3.54, "Voronoi_volume_A3": 13.0, "from_the_nearest_Rh_site_A": 0.4, "Bader_charge_e": -0.13, "moment_muB": -0.0}, "emptiest_Rh_site_before_it_was_emptied": {"height_A": -0.97, "neighbours_A": {"O": [2.33], "Al": [2.54], "Rh": [2.61, 2.61, 2.62, 2.62, 2.66, 2.67, 2.71, 2.84, 2.84]}, "next_atom_beyond_those_A": 3.47, "Voronoi_volume_A3": 13.5}, "nearest_atom_to_that_site_now_A": 2.35, "P_to_that_A": 2.85, "over_the_lowest_form_eV": {"r²SCAN": 0.1}}], "lowest_form_over_the_lowest_state_of_P_here_eV": {"r²SCAN": 0.66, "PBEsol": 0.72, "RPBE": 0.53}, "main_hops": [{"hop": 1, "between_forms": ["E", "D"], "atoms_that_move_A": [["P", 2.81]], "P_at_the_top": {"height_A": -1.48, "neighbours_A": {"Rh": [2.15, 2.19, 2.37, 2.42, 2.54], "Al": [2.58]}, "next_atom_beyond_those_A": 3.2, "Voronoi_volume_A3": 15.1, "Bader_charge_e": -0.0, "moment_muB": -0.0}, "top_over_its_two_ends_eV": {"r²SCAN": [0.59, 0.6]}, "top_over_the_lowest_form_eV": {"r²SCAN": 0.69}}, {"hop": 2, "between_forms": ["C", "one that isn't listed"], "atoms_that_move_A": [["Rh", 2.26]], "Rh_at_the_top": {"height_A": -0.74, "neighbours_A": {"P": [2.18], "Rh": [2.48], "O": [2.53, 2.58, 2.8]}, "next_atom_beyond_those_A": 2.93, "Voronoi_volume_A3": 16.9, "Bader_charge_e": 0.16, "moment_muB": 0.53}, "top_over_the_lowest_form_eV": {"r²SCAN": 0.74}}, {"hop": 3, "between_forms": ["B", "A"], "atoms_that_move_A": [["Rh", 2.28]], "Rh_at_the_top": {"height_A": -0.8, "neighbours_A": {"P": [2.2], "Rh": [2.45, 2.87], "O": [2.62, 2.66]}, "next_atom_beyond_those_A": 2.91, "Voronoi_volume_A3": 17.1, "Bader_charge_e": 0.1, "moment_muB": 0.27}, "top_over_its_two_ends_eV": {"r²SCAN": [0.79, 0.81]}, "top_over_the_lowest_form_eV": {"r²SCAN": 0.81}}], "lowest_route_along_[-101]": {"hops_in_a_repeat": 11, "repeat_A": {"[-101]": 4.03, "[1-21]": 2.33}, "highest_hop": 3, "migration_barrier_eV": {"r²SCAN": 0.81, "PBEsol": 0.95, "RPBE": 0.74}}, "lowest_route_along_[1-21]": {"hops_in_a_repeat": 11, "repeat_A": {"[-101]": 4.03, "[1-21]": 2.33}, "highest_hop": 3, "migration_barrier_eV": {"r²SCAN": 0.81, "PBEsol": 0.95, "RPBE": 0.74}}}, {"defect": "P as an interstitial, or on a site beside an interstitial Rh atom", "searched": {"PET-MAD": {"starts": 121, "forms": 28, "paths": 682}, "r²SCAN": {"forms": 4, "paths": 5, "further_tops_looked_at": 6}}, "forms": [{"form": "A", "P": {"height_A": -1.92, "neighbours_A": {"Rh": [2.14, 2.14, 2.15, 2.18, 2.19, 2.2]}, "next_atom_beyond_those_A": 3.16, "Voronoi_volume_A3": 10.1, "from_the_nearest_Rh_site_A": 1.74, "Bader_charge_e": 0.55, "moment_muB": -0.0}, "host_atoms_well_off_their_sites": 2, "over_the_lowest_form_eV": {"r²SCAN": 0.0}}, {"form": "B", "P": {"height_A": -1.97, "neighbours_A": {"Rh": [2.13, 2.15, 2.16, 2.16, 2.16, 2.22]}, "next_atom_beyond_those_A": 3.14, "Voronoi_volume_A3": 10.0, "from_the_nearest_Rh_site_A": 1.68, "Bader_charge_e": 0.57, "moment_muB": -0.0}, "host_atoms_well_off_their_sites": 1, "over_the_lowest_form_eV": {"r²SCAN": 0.04}}, {"form": "C", "P": {"height_A": -1.93, "neighbours_A": {"Rh": [2.12, 2.12, 2.13, 2.17, 2.22, 2.25]}, "next_atom_beyond_those_A": 3.05, "Voronoi_volume_A3": 10.1, "from_the_nearest_Rh_site_A": 1.75, "Bader_charge_e": 0.55, "moment_muB": -0.0}, "host_atoms_well_off_their_sites": 1, "over_the_lowest_form_eV": {"r²SCAN": 0.28}}], "main_hops": [{"hop": 1, "between_forms": ["C", "B"], "atoms_that_move_A": [["P", 2.63]], "P_at_the_top": {"height_A": -1.54, "neighbours_A": {"Rh": [2.08, 2.18, 2.26, 2.39, 2.4, 2.52, 2.63]}, "next_atom_beyond_those_A": 2.97, "Voronoi_volume_A3": 11.8, "Bader_charge_e": 0.3, "moment_muB": -0.0}, "top_over_its_two_ends_eV": {"r²SCAN": [0.67, 0.91]}, "top_over_the_lowest_form_eV": {"r²SCAN": 0.95}}], "lowest_route_along_[-101]": {"hops_in_a_repeat": 5, "repeat_A": {"[-101]": 4.03, "[1-21]": 2.33}, "highest_hop": 1, "migration_barrier_eV": {"r²SCAN": 0.95, "PBEsol": 0.84, "RPBE": 0.8}}, "lowest_route_along_[1-21]": {"hops_in_a_repeat": 5, "repeat_A": {"[-101]": 4.03, "[1-21]": 2.33}, "highest_hop": 1, "migration_barrier_eV": {"r²SCAN": 0.95, "PBEsol": 0.84, "RPBE": 0.8}}}], "result": {"in the perfect crystal": {"carried_in_r²SCAN_by": "P in place of Rh, with one Rh vacancy", "activation_energy_eV": {"r²SCAN": 2.08, "PBEsol": 2.52, "RPBE": 1.9}}, "along [-101]": {"carried_in_r²SCAN_by": "P in place of Rh, with one Rh vacancy", "activation_energy_eV": {"r²SCAN": 1.47, "PBEsol": 1.66, "RPBE": 1.27}}, "along [1-21]": {"carried_in_r²SCAN_by": "P in place of Rh, with one Rh vacancy", "activation_energy_eV": {"r²SCAN": 1.47, "PBEsol": 1.66, "RPBE": 1.27}}, "segregation_energy_eV_negative_if_bound": {"r²SCAN": -0.85, "PBEsol": -0.87, "RPBE": -0.9}, "easiest_top_over_the_lowest_state_in_the_perfect_crystal_eV": {"r²SCAN": 0.62, "PBEsol": 0.79, "RPBE": 0.37}, "easiest_direction_less_the_perfect_crystal_eV": {"r²SCAN": -0.6, "PBEsol": -0.86, "RPBE": -0.63}, "agreement": "The methods agree on the sign. In r²SCAN, PBEsol and RPBE the activation energy is lower along the interface. They span 0.26 eV, or 30% of the largest.", "with_the_segregation_energy_counted": {"about": "That difference plus the segregation energy is the change in the activation energy of the flux of P, while it's dilute and in equilibrium with the perfect crystal. A strongly bound one soon fills its sites, and then gains less.", "easiest_direction_less_the_perfect_crystal_eV": {"r²SCAN": -1.46, "PBEsol": -1.73, "RPBE": -1.53}, "agreement": "The methods agree on the sign. In r²SCAN, PBEsol and RPBE that flux has a lower activation energy along the interface. They span 0.27 eV, or 16% of the largest."}, "log10_rates": {"about": "The common logarithm of (kT/h) exp(−E/kT), per second, with that activation energy as E. The prefactor is assumed, and entropies and correlation are left out, so it may be off by a few powers of ten.", "at_100_C": {"easiest direction": {"r²SCAN": -7.0, "PBEsol": -9.5, "RPBE": -4.3, "spread": 5.2}, "perfect crystal": {"r²SCAN": -15.2, "PBEsol": -21.1, "RPBE": -12.8, "spread": 8.3}}, "at_400_C": {"easiest direction": {"r²SCAN": 2.1, "PBEsol": 0.7, "RPBE": 3.6, "spread": 2.9}, "perfect crystal": {"r²SCAN": -2.4, "PBEsol": -5.7, "RPBE": -1.1, "spread": 4.6}}}}, "structures": {"of": "P in place of Rh, with one Rh vacancy, at the interface, relaxed in r²SCAN", "cell_A": [[8.0621, 4.6546, 0.0], [-8.0621, 4.6546, 0.0], [0.0, 0.0, 24.9]], "interface_at_z_A": 12.45, "symbols": "O O O Al O O O Al O O O Al O O O Al Rh Rh Rh Rh Rh Rh Rh Rh Rh Rh Rh Rh Al O O O Al Al O O O Al Al O O O Al Al Al O O O Al Al O O O Al Al O O O Al Al Al O O O Al Al O O O Al Al O O O Al Al Al O O O Al Al O O O Al Al O O O Al Al Rh Rh Rh Rh Rh Rh Rh Rh Rh Rh Rh Rh Rh Rh Rh Rh Rh Rh Rh Rh Rh Rh Rh Rh Rh Rh Rh Rh Rh Rh Rh Rh Rh Rh Rh Rh Rh Rh Rh Rh Rh Rh Rh Rh Rh Rh Rh Rh Rh Rh Rh Rh Rh Rh Rh Rh Rh Rh Rh Rh Rh Rh Rh Rh Rh Rh Rh Rh Rh Rh P", "lowest_form_A": [[1.31, 0.84, 20.36], [2.65, 3.04, 20.36], [0.08, 3.1, 20.36], [-1.34, 2.33, 20.96], [-2.72, 3.17, 20.36], [-1.38, 5.37, 20.36], [-3.95, 5.43, 20.36], [-5.37, 4.66, 20.96], [5.34, 3.17, 20.36], [6.68, 5.37, 20.36], [4.11, 5.43, 20.36], [2.69, 4.66, 20.96], [1.31, 5.5, 20.36], [2.65, 7.69, 20.36], [0.08, 7.76, 20.36], [-1.34, 6.98, 20.96], [1.34, 3.87, 23.28], [0.01, 1.55, 23.28], [2.69, 1.56, 23.28], [-2.7, 6.2, 23.28], [-4.02, 3.88, 23.28], [-1.34, 3.89, 23.28], [5.37, 6.2, 23.28], [4.04, 3.88, 23.28], [6.72, 3.89, 23.28], [1.34, 8.53, 23.28], [0.01, 6.2, 23.28], [2.69, 6.22, 23.28], [-0.01, 0.02, 13.44], [1.38, 3.81, 13.77], [0.01, 1.69, 13.81], [2.56, 1.52, 13.78], [-1.36, 2.33, 14.83], [1.33, 2.33, 15.04], [-1.33, 0.86, 16.01], [-0.08, 3.05, 16.0], [-2.61, 3.06, 16.04], [0.01, -0.01, 16.91], [-1.34, 2.32, 17.41], [0.02, 1.44, 18.2], [2.77, 1.62, 18.17], [1.25, 3.92, 18.18], [1.34, 2.33, 19.24], [0.0, 0.0, 19.49], [-3.95, 2.29, 13.4], [-2.61, 6.11, 13.78], [-4.0, 3.98, 13.77], [-1.5, 3.84, 13.89], [-5.37, 4.64, 14.77], [-2.67, 4.64, 15.06], [-5.37, 3.2, 15.96], [-4.12, 5.38, 15.95], [-6.64, 5.37, 15.95], [-4.04, 2.32, 16.92], [-5.37, 4.65, 17.38], [-4.02, 3.77, 18.19], [-1.26, 3.95, 18.2], [-2.8, 6.24, 18.18], [-2.69, 4.66, 19.24], [-4.03, 2.33, 19.49], [4.03, 2.33, 13.4], [5.45, 6.1, 13.95], [4.05, 4.0, 13.8], [6.6, 3.84, 13.8], [2.66, 4.66, 14.76], [5.37, 4.66, 15.08], [2.69, 3.19, 15.95], [3.92, 5.37, 16.0], [1.42, 5.38, 15.96], [4.02, 2.33, 16.9], [2.69, 4.66, 17.38], [4.05, 3.77, 18.18], [6.8, 3.94, 18.18], [5.27, 6.24, 18.2], [5.38, 4.65, 19.24], [4.03, 2.33, 19.49], [-0.11, 4.59, 13.3], [1.42, 8.44, 13.79], [0.02, 6.28, 13.77], [2.6, 6.19, 13.78], [-1.34, 6.97, 14.77], [1.34, 6.97, 15.02], [-1.34, 5.54, 15.99], [-0.08, 7.71, 15.95], [-2.61, 7.7, 15.96], [-0.0, 4.65, 16.9], [-1.35, 6.97, 17.38], [0.02, 6.1, 18.18], [2.77, 6.28, 18.19], [1.24, 8.57, 18.18], [1.34, 6.98, 19.24], [0.0, 4.66, 19.49], [-1.34, 0.79, 0.54], [-2.68, 3.1, 0.54], [-0.01, 3.1, 0.54], [0.0, 0.01, 2.72], [-1.34, 2.34, 2.74], [1.35, 2.34, 2.71], [-2.68, 1.56, 4.93], [0.01, 1.56, 4.92], [2.7, 1.56, 4.94], [-1.34, 0.79, 7.11], [-2.68, 3.12, 7.12], [0.02, 3.13, 7.1], [0.01, 0.02, 9.34], [-1.34, 2.38, 9.28], [1.32, 2.35, 9.33], [-0.16, 1.74, 11.52], [2.58, 1.51, 11.5], [-5.37, 3.12, 0.55], [-6.71, 5.43, 0.55], [-4.04, 5.43, 0.54], [-4.03, 2.34, 2.72], [-5.37, 4.66, 2.73], [-2.68, 4.66, 2.72], [-6.71, 3.89, 4.93], [-4.03, 3.89, 4.92], [-1.34, 3.89, 4.93], [-5.38, 3.13, 7.12], [-6.72, 5.45, 7.14], [-4.03, 5.44, 7.14], [-4.01, 2.36, 9.35], [-5.37, 4.68, 9.33], [-2.66, 4.67, 9.33], [-6.64, 3.87, 11.51], [-3.96, 3.93, 11.5], [2.69, 3.12, 0.55], [1.36, 5.43, 0.54], [4.02, 5.43, 0.55], [4.03, 2.34, 2.72], [2.69, 4.66, 2.74], [5.38, 4.66, 2.72], [1.35, 3.89, 4.93], [4.03, 3.89, 4.93], [6.72, 3.89, 4.93], [2.7, 3.12, 7.15], [1.36, 5.45, 7.14], [4.04, 5.44, 7.13], [4.04, 2.34, 9.35], [2.68, 4.68, 9.33], [5.38, 4.66, 9.27], [1.42, 3.85, 11.49], [4.08, 4.07, 11.52], [6.67, 3.89, 11.5], [-1.34, 5.45, 0.54], [-2.68, 7.76, 0.55], [-0.01, 7.76, 0.55], [0.0, 4.66, 2.71], [-1.34, 6.99, 2.74], [1.35, 6.99, 2.71], [-2.68, 6.21, 4.92], [0.0, 6.22, 4.93], [2.69, 6.22, 4.94], [-1.34, 5.44, 7.14], [-2.68, 7.74, 7.1], [-0.0, 7.77, 7.14], [-0.0, 4.66, 9.35], [-1.35, 6.98, 9.33], [1.35, 7.0, 9.3], [-2.58, 6.16, 11.49], [-0.0, 6.31, 11.5], [2.6, 6.2, 11.51], [-2.53, 1.49, 11.09]], "top_of_the_easiest_route_A": [[1.31, 0.84, 20.36], [2.65, 3.04, 20.36], [0.08, 3.1, 20.36], [-1.34, 2.33, 20.96], [-2.72, 3.17, 20.36], [-1.38, 5.37, 20.36], [-3.95, 5.43, 20.36], [-5.37, 4.66, 20.96], [5.34, 3.17, 20.36], [6.68, 5.37, 20.36], [4.11, 5.43, 20.36], [2.69, 4.66, 20.96], [1.31, 5.5, 20.36], [2.65, 7.69, 20.36], [0.08, 7.76, 20.36], [-1.34, 6.98, 20.96], [1.34, 3.87, 23.28], [0.01, 1.55, 23.28], [2.69, 1.56, 23.28], [-2.7, 6.2, 23.28], [-4.02, 3.88, 23.28], [-1.34, 3.89, 23.28], [5.37, 6.2, 23.28], [4.04, 3.88, 23.28], [6.72, 3.89, 23.28], [1.34, 8.53, 23.28], [0.01, 6.2, 23.28], [2.69, 6.22, 23.28], [0.01, 0.1, 13.34], [1.4, 3.81, 13.77], [0.01, 1.7, 13.88], [2.55, 1.52, 13.78], [-1.35, 2.33, 14.87], [1.32, 2.33, 15.05], [-1.34, 0.87, 16.05], [-0.08, 3.06, 16.03], [-2.61, 3.07, 16.04], [0.01, -0.0, 16.91], [-1.34, 2.33, 17.43], [0.03, 1.44, 18.21], [2.77, 1.63, 18.18], [1.25, 3.92, 18.19], [1.35, 2.33, 19.24], [0.0, 0.0, 19.49], [-3.97, 2.32, 13.46], [-2.58, 6.12, 13.78], [-3.99, 4.0, 13.78], [-1.47, 3.83, 13.89], [-5.38, 4.65, 14.77], [-2.67, 4.65, 15.06], [-5.37, 3.2, 15.95], [-4.12, 5.4, 15.95], [-6.62, 5.37, 15.98], [-4.04, 2.33, 16.92], [-5.38, 4.66, 17.38], [-4.02, 3.78, 18.19], [-1.26, 3.96, 18.2], [-2.79, 6.24, 18.18], [-2.69, 4.66, 19.24], [-4.03, 2.33, 19.49], [4.03, 2.31, 13.45], [5.44, 6.11, 13.97], [4.06, 3.99, 13.8], [6.64, 3.88, 13.78], [2.67, 4.66, 14.77], [5.38, 4.67, 15.08], [2.69, 3.19, 15.95], [3.92, 5.37, 16.0], [1.42, 5.38, 15.96], [4.03, 2.33, 16.9], [2.69, 4.66, 17.38], [4.05, 3.77, 18.18], [6.8, 3.94, 18.19], [5.27, 6.24, 18.2], [5.38, 4.65, 19.24], [4.03, 2.33, 19.49], [-0.08, 4.61, 13.33], [1.4, 8.47, 13.77], [0.03, 6.29, 13.76], [2.59, 6.19, 13.79], [-1.33, 7.0, 14.76], [1.34, 6.98, 15.01], [-1.33, 5.55, 15.98], [-0.08, 7.72, 15.95], [-2.6, 7.7, 15.95], [0.0, 4.66, 16.91], [-1.34, 6.98, 17.38], [0.02, 6.1, 18.18], [2.77, 6.28, 18.19], [1.25, 8.57, 18.18], [1.34, 6.98, 19.24], [0.0, 4.66, 19.49], [-1.34, 0.79, 0.54], [-2.68, 3.09, 0.54], [-0.01, 3.1, 0.54], [0.0, -0.0, 2.71], [-1.34, 2.32, 2.73], [1.34, 2.33, 2.71], [-2.69, 1.54, 4.92], [0.0, 1.55, 4.92], [2.69, 1.54, 4.93], [-1.34, 0.76, 7.1], [-2.7, 3.1, 7.11], [0.01, 3.1, 7.11], [0.02, 0.01, 9.33], [-1.32, 2.33, 9.2], [1.32, 2.32, 9.34], [2.58, 1.49, 11.49], [-5.37, 3.11, 0.54], [-6.71, 5.42, 0.54], [-4.04, 5.42, 0.54], [-4.03, 2.32, 2.71], [-5.37, 4.65, 2.73], [-2.69, 4.65, 2.71], [-6.72, 3.88, 4.91], [-4.03, 3.87, 4.91], [-1.34, 3.88, 4.92], [-5.4, 3.11, 7.09], [-6.72, 5.43, 7.13], [-4.03, 5.42, 7.13], [-4.03, 2.35, 9.3], [-5.38, 4.66, 9.32], [-2.66, 4.65, 9.31], [-6.6, 3.84, 11.49], [-3.88, 3.92, 11.49], [-1.18, 2.51, 11.65], [2.69, 3.12, 0.54], [1.36, 5.42, 0.54], [4.02, 5.42, 0.54], [4.03, 2.32, 2.71], [2.69, 4.65, 2.73], [5.38, 4.65, 2.71], [1.34, 3.87, 4.92], [4.02, 3.87, 4.93], [6.72, 3.87, 4.91], [2.69, 3.1, 7.14], [1.35, 5.42, 7.14], [4.03, 5.42, 7.12], [4.03, 2.31, 9.33], [2.67, 4.64, 9.32], [5.41, 4.64, 9.26], [1.38, 3.8, 11.48], [4.06, 3.95, 11.51], [6.68, 3.96, 11.48], [-1.34, 5.44, 0.54], [-2.68, 7.75, 0.54], [-0.01, 7.75, 0.54], [0.0, 4.65, 2.71], [-1.34, 6.98, 2.73], [1.34, 6.98, 2.71], [-2.69, 6.2, 4.91], [-0.0, 6.21, 4.93], [2.68, 6.2, 4.93], [-1.34, 5.42, 7.13], [-2.69, 7.72, 7.1], [-0.01, 7.75, 7.12], [-0.01, 4.64, 9.36], [-1.34, 6.97, 9.32], [1.34, 6.98, 9.3], [-2.59, 6.17, 11.49], [-0.01, 6.31, 11.49], [2.66, 6.16, 11.53], [-2.97, 1.36, 11.08]]}, "run_times": ["search for forms and paths on the learned potential PET-MAD, 24 runs (107 to 165 atoms): 2 to 3,286 s each on 8 vCPUs (AMD EPYC, Intel Xeon).", "search for forms and paths on the learned potential PET-MAD, 2 runs (163 to 165 atoms): 1,821 to 5,560 s each on 16 vCPUs (AMD EPYC).", "r²SCAN relaxations of forms, paths and saddles in the DFT code, 24 runs (163 to 165 atoms): 142 to 7,783 s each on 16 vCPUs (AMD EPYC, Intel Xeon).", "r²SCAN single point, with a search for lower electronic states, in the DFT code, 19 runs (107 to 165 atoms): 38 to 133 s each on one H100.", "PBEsol stresses of the perfect crystal, for its lattice, in the DFT code (1 atoms): 6 s on 16 vCPUs (AMD EPYC).", "PBEsol single point, with a search for lower electronic states, in the DFT code (164 atoms): 493 s on 16 vCPUs (Intel Xeon).", "RPBE stresses of the perfect crystal, for its lattice, in the DFT code (1 atoms): 5 s on 16 vCPUs (AMD EPYC).", "RPBE single point, with a search for lower electronic states, in the DFT code (164 atoms): 819 s on 16 vCPUs (Intel Xeon).", "PBEsol single point, with a search for lower electronic states, in the DFT code, 12 runs (107 to 165 atoms): 22 to 44 s each on one H100.", "RPBE single point, with a search for lower electronic states, in the DFT code, 12 runs (107 to 165 atoms): 24 to 40 s each on one H100.", "r²SCAN single point, with a search for lower electronic states, in the DFT code, 2 runs (108 to 164 atoms): 37 to 96 s each on one H200.", "PBEsol single point, with a search for lower electronic states, in the DFT code (164 atoms): 34 s on one H200.", "RPBE single point, with a search for lower electronic states, in the DFT code (164 atoms): 40 s on one H200.", "r²SCAN relaxations of forms, paths and saddles in the DFT code, 11 runs (107 to 109 atoms): 266 to 5,908 s each on 8 vCPUs (AMD EPYC, Intel Xeon)."]}